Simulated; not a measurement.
{"series": "Substitutional Si at the prismatic ⟨a⟩ edge dislocation in hcp elements", "what_changes": "the host", "about": "These values are gathered from the members' own records, and the series may have further members that aren't given here. A pair of members is compared in the methods that have both. The methods disagree on it if two put it in opposite orders, each by more than any stated margin, and it's otherwise too close to tell if one is within that margin. Signs are counted likewise. A percentage is null where the mean size is within the margin. Agreement between methods doesn't show that they're right.", "quantities": [{"quantity": "the binding energy at the best place found, in eV (positive for attraction)", "methods_and_checks": ["Plane-wave PAW DFT, on periodic arrays of dislocations 1 to 4 nm apart. PBEsol relaxed the structures, or RPBE those of Fe, Co and Ni, and the other methods are single points. This kind of calculation narrowly missed its check against measurements. r²SCAN gave 9 of 13 bindings within a factor of 1.5 (median error 18%), while H in Al, N in Fe, O in Ta and Ag in Al were 36 to 70% too weak. Differences between like cases had 13 of 16 signs right, but a median error of 53%, where 50% was allowed. That covers only the hosts Al, Fe, Ni, Cu, Ag, Ta and W."], "members": [{"member": "Ti"}, {"member": "Co", "note": "Its record lists doubts.", "r²SCAN": 0.3}, {"member": "Zr"}, {"member": "Ru"}]}]}